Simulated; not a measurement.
{"material": "R-3m MgCN₂(01-12) on Fm-3m PbSe(100)", "family": "junctions of semiconductors and insulators", "design": {"substrate": "PbSe", "film": "MgCN2", "fit": 1}, "method": "One abrupt interface between two stoichiometric slabs in vacuum, at 0 K, with the film strained to the substrate. Indices are on the axes of each space group's standard setting. Each crystal was relaxed beforehand in r²SCAN+rVV10 in VASP. The learned potential PET-MAD ranked its faces and endings, and with D3 chose the arrangement, and but for magnetic metals and some other magnets set the film's thinning and inner displacements and each slab's far face, which DFT holds as they are. r²SCAN+rVV10 in our DFT code (PAW, 480 eV, dipole correction) relaxed up to 6 Å on each side of the interface, and the same atoms of each slab alone, for up to three pairs of endings. The values are those of the pair with the highest work of separation less the cost of its two cuts, which is the potential's less what the bare slabs gain in DFT. Band edges are those of the unstrained bulk crystals in HSE06, plus any spin–orbit shift, lined up by the atoms' potentials in each slab's middle, and followed to the interface along any field there. The spin–orbit shifts of PbSe are HSE06's own, on that build. They're how far the whole zone's edges move, against the mean potential, when the coupling is turned on.", "check_against_measurements": {"summary": "The valence offsets were compared with published measurements on 103 pairs, whatever face was measured, and the conduction offsets on 40, many of them derived from measured gaps. They were 0.91 and 0.93 eV off (root mean square). Half of the valence offsets were within 0.38 eV, but 19 missed by over 1 eV, and the worst by 3.9 eV. Sorted afterwards, those with a face that is said to be made neutral by a partly filled plane, or with a warning of a field, did no better than predicting no change, and those with a gap of over 6 eV were about 1.2 eV off. The work and the dipole are unchecked. About a fifth of the library was added after this comparison: most of its magnets, ordered alloys and semimetals, every crystal of over 24 atoms, and those with Pr, Nd or a noble gas.", "properties": {"valence offset": {"bar": "missed, with a mean error in a change of 0.92 eV, against a bar of 0.35 and 1.76 for predicting no change", "least_change_taken_as_resolved": "0.95 eV"}, "conduction offset": {"bar": "missed, with a mean error in a change of 0.70 eV, against a bar of 0.35 and 1.42 for predicting no change", "least_change_taken_as_resolved": "0.95 eV"}}}, "known_limit": "Our DFT code often warns that a k-mesh, which is shifted off Γ, lacks the crystal's symmetry. For 107 bulk crystals with that warning, the HSE06 gaps were within 0.1 eV of VASP's. Its effect on the slabs is untested.", "warnings": ["Nothing tests how far the two crystals would react in time, or whether this interface could be grown. Other faces, endings or oxygen contents can give very different values."], "caution": "Some of these results are doubtful; see the notes after them.", "substrate": {"formula": "PbSe", "space_group": "Fm-3m", "lattice_lengths_A": [6.145, 6.145, 6.145], "face": "(100)", "cells_in_the_ending": 1, "outer_planes_before_relaxing": "PbSe, PbSe at 3.1 Å", "on_the_relaxed_bare_face": "each element's outermost atom lies at a depth of 0.0 Å for Se and 0.1 Å for Pb", "hse06_gap_eV": 0.15, "r2scan_rvv10_gap_without_spin_orbit_coupling_eV": 0.57, "spin_orbit_coupling_included": true, "bare_ionisation_energy_eV": 4.53, "bare_electron_affinity_eV": 4.37}, "film": {"formula": "MgCN2", "space_group": "R-3m", "lattice_lengths_A": [3.243, 3.243, 14.116], "face": "(01-12)", "cells_in_the_ending": 1, "outer_planes_before_relaxing": "N, MgC at 0.5 Å, N at 0.9 Å, N at 2.6 Å", "on_the_relaxed_bare_face": "each element's outermost atom lies at a depth of 0.0 Å for N, 0.5 Å for C and 0.6 Å for Mg", "note": "The lattice lengths are the unstrained crystal's, and the bare levels the strained film's.", "hse06_gap_eV": 5.03, "r2scan_rvv10_gap_without_spin_orbit_coupling_eV": 4.21, "spin_orbit_coupling_included": false, "bare_ionisation_energy_eV": 6.29, "bare_electron_affinity_eV": 1.26}, "fit": "6 cells of MgCN₂(01-12) on 5 of PbSe(100), with [01-1-1] along [01-3], in 94.4 Å² and 248 atoms; the film is strained by −0.1% and −4.1% in the plane and +3.1% along its normal", "values": {"valence_offset_eV": -1.87, "conduction_offset_eV": 3.0, "work_of_separation_J_per_m2": 0.35, "shortest_distance_across_A": 2.91, "interface_dipole_eV": -0.11, "alignment": "straddling (type I), with the lower conduction edge in PbSe and the higher valence edge in PbSe"}, "standard_errors": {}, "definitions": {"valence_offset_eV": "The film's valence edge less the substrate's.", "conduction_offset_eV": "The film's conduction edge less the substrate's.", "work_of_separation_J_per_m2": "The energy to part the interface into two relaxed slabs, with the film still strained.", "shortest_distance_across_A": "The shortest distance between an atom of the substrate and one of the film.", "interface_dipole_eV": "How far joining raises the film's levels against the substrate's, from where a common vacuum level puts them."}, "search": ["the learned potential PET-MAD, with D3's dispersion, relaxed 32 placings, and has a work of separation of 0.37 J/m² for this one", "PbSe ends, before relaxing and in one cell of its face, in PbSe, PbSe at 3.1 Å", "MgCN₂ ends, before relaxing and in one cell of its face, in N, MgC at 0.5 Å, N at 0.9 Å, N at 2.6 Å"], "other_endings": [], "bonding": "shortest distance across 2.91 Å (N–Pb, the film's atom first); contacts within 1.17 times their covalent radii and 0.7 Å of both atoms' shortest: none", "structure": {"cell_A": [[4.345, 8.69, 0.0], [-8.69, 4.345, 0.0], [0.0, 0.0, 56.0]], "symbols": "Pb Se Pb Se Pb Se Pb Se Pb Se Pb Se Pb Se Pb Se Pb Se Pb Se Pb Se Pb Se Pb Se Pb Se Pb Se Pb Se Pb Se Pb Se Pb Se Pb Se Pb Se Pb Se Pb Se Pb Se Pb Se Pb Se Pb Se Pb Se Pb Se Pb Se Pb Se Pb Se Pb Se Pb Se Pb Se Pb Se Pb Se Pb Se Pb Se Pb Se N Mg C N N Mg C N N Mg C N N Mg C N N Mg C N N Mg C N N Mg C N N Mg C N N Mg C N N Mg C N N Mg C N N Mg C N N Mg C N N Mg C N N Mg C N N Mg C N N Mg C N N Mg C N N Mg C N N Mg C N N Mg C N N Mg C N N Mg C N N Mg C N N Mg C N N Mg C N N Mg C N N Mg C N N Mg C N N Mg C N N Mg C N N Mg C N N Mg C N N Mg C N N Mg C N N Mg C N N Mg C N N Mg C N N Mg C N N Mg C N N Mg C N N Mg C N", "substrate_atoms": 80, "positions_from_the_learned_potential_A": [[-2.18, 6.52, 7.31], [-4.35, 4.34, 7.29], [-4.35, 4.34, 10.19], [-2.18, 6.51, 10.19], [-2.17, 6.52, 13.39], [-4.35, 4.35, 13.39], [-4.35, 4.35, 16.47], [-2.17, 6.52, 16.47], [-2.17, 6.52, 19.54], [-4.35, 4.35, 19.54], [-4.35, 4.35, 22.61], [-2.17, 6.52, 22.61], [-2.24, 6.47, 25.81], [-4.38, 4.31, 25.78], [-4.37, 4.13, 28.83], [-2.18, 6.46, 28.67], [-2.18, 10.86, 7.31], [-4.35, 8.68, 7.29], [-4.35, 8.69, 10.19], [-2.18, 10.86, 10.19], [-2.17, 10.86, 13.39], [-4.35, 8.69, 13.39], [-4.35, 8.69, 16.47], [-2.17, 10.86, 16.47], [-2.17, 10.86, 19.54], [-4.35, 8.69, 19.54], [-4.35, 8.69, 22.61], [-2.17, 10.86, 22.61], [-2.21, 10.85, 25.84], [-4.34, 8.7, 25.77], [-4.46, 8.73, 28.84], [-2.22, 10.84, 28.84], [-6.52, 6.52, 7.31], [-4.35, 13.03, 7.29], [4.34, 8.69, 10.19], [-6.52, 6.51, 10.19], [-6.52, 6.52, 13.39], [0.0, 0.0, 13.39], [0.0, 0.0, 16.47], [-6.52, 6.52, 16.47], [-6.52, 6.52, 19.54], [0.0, 0.0, 19.54], [0.0, 0.0, 22.61], [-6.52, 6.52, 22.61], [-6.47, 6.53, 25.84], [-8.66, 4.36, 25.8], [-8.59, 4.45, 28.75], [-6.49, 6.57, 28.74], [2.17, 6.52, 7.31], [-0.0, 4.34, 7.29], [-0.0, 4.34, 10.19], [2.17, 6.51, 10.19], [2.17, 6.52, 13.39], [0.0, 4.35, 13.39], [0.0, 4.35, 16.47], [2.17, 6.52, 16.47], [2.17, 6.52, 19.54], [0.0, 4.35, 19.54], [0.0, 4.35, 22.61], [2.17, 6.52, 22.61], [2.22, 6.53, 25.81], [0.01, 4.35, 25.76], [-0.03, 4.39, 28.63], [2.22, 6.57, 28.67], [-2.18, 2.17, 7.31], [-0.0, 8.68, 7.29], [-0.0, 8.69, 10.19], [-2.18, 2.17, 10.19], [-2.17, 2.17, 13.39], [0.0, 8.69, 13.39], [0.0, 8.69, 16.47], [-2.17, 2.17, 16.47], [-2.17, 2.17, 19.54], [0.0, 8.69, 19.54], [0.0, 8.69, 22.61], [-2.17, 2.17, 22.61], [-2.2, 2.18, 25.81], [-0.03, 8.67, 25.83], [-0.08, 8.52, 28.68], [-2.18, 2.19, 28.63], [-0.81, 3.26, 48.71], [-1.71, 5.08, 48.13], [-1.31, 2.26, 48.23], [-1.81, 1.25, 47.73], [-1.89, 4.71, 46.04], [0.16, 5.2, 45.55], [0.52, 2.29, 45.51], [0.02, 1.32, 44.97], [-0.06, 4.71, 43.4], [-0.22, 0.85, 42.86], [-0.58, 3.75, 42.86], [-1.11, 2.78, 42.33], [-3.24, 1.98, 40.71], [-1.23, 2.47, 40.17], [-1.59, 5.36, 40.17], [0.79, 2.95, 39.64], [-1.35, 2.15, 38.02], [0.67, 2.63, 37.48], [-1.86, 1.18, 37.48], [-0.21, 4.56, 36.95], [-2.47, 3.63, 35.36], [-0.43, 4.11, 34.82], [-0.07, 1.18, 34.84], [3.8, 8.88, 34.32], [-0.65, 3.72, 32.56], [3.59, 8.5, 32.28], [-1.12, 2.67, 32.14], [-1.59, 1.63, 31.73], [1.36, 7.6, 48.71], [0.46, 9.43, 48.13], [0.86, 6.61, 48.23], [0.36, 5.6, 47.73], [0.28, 9.06, 46.04], [2.33, 9.54, 45.55], [2.69, 6.64, 45.51], [2.2, 5.66, 44.97], [2.11, 9.06, 43.4], [1.95, 5.2, 42.86], [1.59, 8.09, 42.86], [1.07, 7.13, 42.33], [-1.07, 6.33, 40.71], [0.95, 6.81, 40.17], [0.59, 9.71, 40.17], [2.96, 7.29, 39.64], [0.83, 6.49, 38.02], [2.84, 6.98, 37.48], [0.31, 5.53, 37.48], [1.96, 8.91, 36.95], [-0.3, 7.98, 35.36], [1.74, 8.43, 34.83], [2.11, 5.54, 34.81], [1.62, 4.56, 34.26], [1.53, 8.0, 32.6], [1.42, 4.19, 32.21], [1.01, 7.0, 32.09], [0.5, 6.03, 31.59], [-3.71, 4.71, 48.71], [-4.61, 6.53, 48.13], [-4.2, 3.71, 48.23], [-4.71, 2.7, 47.73], [-4.79, 6.16, 46.04], [-2.74, 6.65, 45.55], [-2.38, 3.74, 45.51], [-2.87, 2.76, 44.97], [-2.96, 6.16, 43.4], [-3.12, 2.3, 42.86], [-3.48, 5.19, 42.86], [-4.0, 4.23, 42.33], [-6.14, 3.43, 40.71], [-4.12, 3.91, 40.17], [-4.48, 6.81, 40.17], [-2.11, 4.4, 39.64], [-4.24, 3.6, 38.02], [-2.23, 4.08, 37.48], [-4.76, 2.63, 37.48], [-3.11, 6.01, 36.95], [-5.38, 5.06, 35.35], [-3.33, 5.55, 34.84], [-2.96, 2.65, 34.83], [0.9, 10.36, 34.3], [-3.54, 5.14, 32.62], [0.75, 10.0, 32.24], [-4.01, 4.14, 32.09], [-4.47, 3.16, 31.52], [-1.54, 9.05, 48.71], [-2.43, 10.88, 48.13], [-2.03, 8.06, 48.23], [-2.54, 7.05, 47.73], [-2.62, 10.51, 46.04], [-0.57, 10.99, 45.55], [-0.21, 8.08, 45.51], [-0.7, 7.11, 44.97], [-0.79, 10.51, 43.4], [-0.95, 6.64, 42.86], [-1.31, 9.54, 42.86], [-1.83, 8.57, 42.33], [-3.96, 7.78, 40.71], [-1.95, 8.26, 40.17], [-2.31, 11.15, 40.17], [0.06, 8.74, 39.64], [-2.07, 7.94, 38.02], [-0.06, 8.43, 37.48], [-2.59, 6.98, 37.48], [-0.94, 10.36, 36.95], [-3.18, 9.42, 35.34], [-1.14, 9.91, 34.81], [-0.79, 7.0, 34.83], [-1.29, 6.02, 34.3], [-1.3, 9.52, 32.56], [-1.48, 5.69, 32.23], [-1.86, 8.51, 32.13], [-2.42, 7.52, 31.72], [-6.61, 6.15, 48.71], [1.19, 3.64, 48.13], [-7.1, 5.16, 48.23], [-7.61, 4.15, 47.73], [1.0, 3.27, 46.04], [-5.63, 8.09, 45.55], [-5.28, 5.19, 45.51], [-5.77, 4.21, 44.97], [-5.86, 7.61, 43.4], [-6.02, 3.75, 42.86], [-6.38, 6.64, 42.86], [-6.9, 5.68, 42.33], [-0.34, 0.53, 40.71], [-7.02, 5.36, 40.17], [1.31, 3.91, 40.17], [-5.0, 5.84, 39.64], [-7.14, 5.05, 38.02], [-5.13, 5.53, 37.48], [-7.66, 4.08, 37.48], [-6.01, 7.46, 36.95], [0.41, 2.18, 35.35], [-6.24, 6.98, 34.83], [-5.86, 4.1, 34.79], [-2.0, 11.82, 34.22], [-6.47, 6.55, 32.58], [-2.17, 11.42, 32.1], [-6.97, 5.55, 32.06], [-7.48, 4.56, 31.57], [-4.43, 10.5, 48.71], [3.36, 7.98, 48.13], [-4.93, 9.51, 48.23], [-5.43, 8.5, 47.73], [3.18, 7.61, 46.04], [-3.46, 12.44, 45.55], [-3.1, 9.53, 45.51], [-3.6, 8.56, 44.97], [-3.68, 11.95, 43.4], [-3.84, 8.09, 42.86], [-4.2, 10.99, 42.86], [-4.73, 10.02, 42.33], [1.83, 4.88, 40.71], [-4.85, 9.71, 40.17], [3.48, 8.26, 40.17], [-2.83, 10.19, 39.64], [-4.97, 9.39, 38.02], [-2.95, 9.87, 37.48], [-5.49, 8.42, 37.48], [-3.84, 11.8, 36.95], [2.61, 6.5, 35.36], [-4.03, 11.33, 34.83], [-3.7, 8.45, 34.83], [-4.21, 7.47, 34.31], [-4.26, 10.87, 32.55], [-4.4, 7.08, 32.26], [-4.76, 9.88, 32.03], [-5.26, 8.89, 31.51]], "relaxed_positions_A": [[-2.18, 6.52, 7.31], [-4.35, 4.34, 7.29], [-4.35, 4.34, 10.19], [-2.18, 6.51, 10.19], [-2.17, 6.52, 13.39], [-4.35, 4.35, 13.39], [-4.35, 4.35, 16.47], [-2.17, 6.52, 16.47], [-2.17, 6.52, 19.54], [-4.35, 4.35, 19.54], [-4.35, 4.35, 22.61], [-2.17, 6.52, 22.61], [-2.22, 6.47, 25.77], [-4.38, 4.3, 25.74], [-4.36, 4.18, 28.72], [-2.17, 6.42, 28.7], [-2.18, 10.86, 7.31], [-4.35, 8.68, 7.29], [-4.35, 8.69, 10.19], [-2.18, 10.86, 10.19], [-2.17, 10.86, 13.39], [-4.35, 8.69, 13.39], [-4.35, 8.69, 16.47], [-2.17, 10.86, 16.47], [-2.17, 10.86, 19.54], [-4.35, 8.69, 19.54], [-4.35, 8.69, 22.61], [-2.17, 10.86, 22.61], [-2.2, 10.84, 25.77], [-4.34, 8.69, 25.74], [-4.41, 8.72, 28.74], [-2.23, 10.83, 28.91], [-6.52, 6.52, 7.31], [-4.35, 13.03, 7.29], [4.34, 8.69, 10.19], [-6.52, 6.51, 10.19], [-6.52, 6.52, 13.39], [0.0, 0.0, 13.39], [0.0, 0.0, 16.47], [-6.52, 6.52, 16.47], [-6.52, 6.52, 19.54], [0.0, 0.0, 19.54], [0.0, 0.0, 22.61], [-6.52, 6.52, 22.61], [-6.49, 6.52, 25.79], [-8.66, 4.35, 25.76], [-8.61, 4.43, 28.7], [-6.49, 6.54, 28.76], [2.17, 6.52, 7.31], [-0.0, 4.34, 7.29], [-0.0, 4.34, 10.19], [2.17, 6.51, 10.19], [2.17, 6.52, 13.39], [0.0, 4.35, 13.39], [0.0, 4.35, 16.47], [2.17, 6.52, 16.47], [2.17, 6.52, 19.54], [0.0, 4.35, 19.54], [0.0, 4.35, 22.61], [2.17, 6.52, 22.61], [2.21, 6.52, 25.78], [0.01, 4.34, 25.75], [-0.02, 4.36, 28.63], [2.22, 6.55, 28.69], [-2.18, 2.17, 7.31], [-0.0, 8.68, 7.29], [-0.0, 8.69, 10.19], [-2.18, 2.17, 10.19], [-2.17, 2.17, 13.39], [0.0, 8.69, 13.39], [0.0, 8.69, 16.47], [-2.17, 2.17, 16.47], [-2.17, 2.17, 19.54], [0.0, 8.69, 19.54], [0.0, 8.69, 22.61], [-2.17, 2.17, 22.61], [-2.19, 2.15, 25.76], [-0.04, 8.66, 25.82], [-0.05, 8.54, 28.69], [-2.2, 2.17, 28.62], [-0.81, 3.26, 48.68], [-1.71, 5.09, 48.09], [-1.31, 2.27, 48.2], [-1.82, 1.26, 47.7], [-1.89, 4.72, 46.01], [0.16, 5.2, 45.51], [0.51, 2.29, 45.47], [0.02, 1.32, 44.93], [-0.07, 4.72, 43.36], [-0.22, 0.85, 42.83], [-0.58, 3.75, 42.83], [-1.11, 2.78, 42.29], [-3.24, 1.99, 40.67], [-1.23, 2.47, 40.14], [-1.59, 5.36, 40.14], [0.79, 2.95, 39.6], [-1.35, 2.15, 37.98], [0.67, 2.64, 37.45], [-1.87, 1.19, 37.45], [-0.22, 4.57, 36.91], [-2.47, 3.65, 35.33], [-0.44, 4.12, 34.75], [-0.06, 1.2, 34.8], [3.81, 8.89, 34.29], [-0.65, 3.76, 32.54], [3.61, 8.51, 32.22], [-1.11, 2.69, 32.12], [-1.56, 1.65, 31.71], [1.36, 7.61, 48.68], [0.46, 9.43, 48.09], [0.86, 6.61, 48.2], [0.36, 5.6, 47.7], [0.28, 9.06, 46.01], [2.33, 9.55, 45.51], [2.69, 6.64, 45.47], [2.2, 5.66, 44.93], [2.11, 9.06, 43.36], [1.95, 5.2, 42.83], [1.59, 8.09, 42.83], [1.07, 7.13, 42.29], [-1.07, 6.33, 40.67], [0.95, 6.82, 40.14], [0.58, 9.71, 40.14], [2.96, 7.3, 39.6], [0.83, 6.5, 37.98], [2.84, 6.98, 37.45], [0.31, 5.53, 37.45], [1.96, 8.91, 36.91], [-0.29, 7.99, 35.33], [1.75, 8.44, 34.77], [2.11, 5.55, 34.78], [1.62, 4.58, 34.23], [1.55, 8.03, 32.58], [1.42, 4.22, 32.15], [1.02, 7.03, 32.07], [0.5, 6.06, 31.57], [-3.71, 4.71, 48.68], [-4.61, 6.54, 48.09], [-4.21, 3.72, 48.2], [-4.71, 2.71, 47.7], [-4.79, 6.17, 46.01], [-2.74, 6.65, 45.51], [-2.38, 3.74, 45.47], [-2.87, 2.77, 44.93], [-2.96, 6.16, 43.36], [-3.12, 2.3, 42.83], [-3.48, 5.2, 42.83], [-4.0, 4.23, 42.29], [-6.14, 3.43, 40.67], [-4.12, 3.92, 40.14], [-4.48, 6.81, 40.14], [-2.11, 4.4, 39.6], [-4.24, 3.6, 37.98], [-2.23, 4.08, 37.45], [-4.76, 2.63, 37.45], [-3.11, 6.01, 36.91], [-5.38, 5.07, 35.32], [-3.34, 5.56, 34.78], [-2.95, 2.67, 34.8], [0.92, 10.37, 34.26], [-3.55, 5.18, 32.6], [0.77, 10.02, 32.18], [-4.0, 4.16, 32.07], [-4.44, 3.17, 31.52], [-1.54, 9.06, 48.68], [-2.43, 10.88, 48.09], [-2.03, 8.06, 48.2], [-2.54, 7.05, 47.7], [-2.62, 10.51, 46.01], [-0.57, 10.99, 45.51], [-0.21, 8.09, 45.47], [-0.7, 7.11, 44.93], [-0.79, 10.51, 43.36], [-0.95, 6.65, 42.83], [-1.31, 9.54, 42.83], [-1.83, 8.58, 42.29], [-3.96, 7.78, 40.67], [-1.95, 8.26, 40.14], [-2.31, 11.16, 40.14], [0.06, 8.74, 39.6], [-2.07, 7.95, 37.98], [-0.06, 8.43, 37.45], [-2.59, 6.98, 37.45], [-0.94, 10.36, 36.91], [-3.17, 9.43, 35.32], [-1.14, 9.91, 34.74], [-0.79, 7.02, 34.79], [-1.29, 6.04, 34.26], [-1.27, 9.54, 32.55], [-1.49, 5.71, 32.15], [-1.86, 8.54, 32.12], [-2.43, 7.56, 31.7], [-6.61, 6.16, 48.68], [1.19, 3.64, 48.09], [-7.1, 5.16, 48.2], [-7.61, 4.15, 47.7], [1.0, 3.27, 46.01], [-5.64, 8.1, 45.51], [-5.28, 5.19, 45.47], [-5.77, 4.22, 44.93], [-5.86, 7.61, 43.36], [-6.02, 3.75, 42.83], [-6.38, 6.65, 42.83], [-6.9, 5.68, 42.29], [-0.34, 0.54, 40.67], [-7.02, 5.37, 40.14], [1.31, 3.92, 40.14], [-5.01, 5.85, 39.6], [-7.14, 5.05, 37.98], [-5.13, 5.53, 37.45], [-7.66, 4.08, 37.45], [-6.01, 7.46, 36.91], [0.4, 2.2, 35.32], [-6.25, 6.99, 34.77], [-5.86, 4.1, 34.75], [-1.99, 11.83, 34.18], [-6.47, 6.58, 32.57], [-2.15, 11.42, 31.99], [-6.96, 5.57, 32.06], [-7.45, 4.58, 31.56], [-4.43, 10.5, 48.68], [3.36, 7.98, 48.09], [-4.93, 9.51, 48.2], [-5.44, 8.5, 47.7], [3.18, 7.61, 46.01], [-3.46, 12.44, 45.51], [-3.11, 9.54, 45.47], [-3.6, 8.56, 44.93], [-3.69, 11.96, 43.36], [-3.84, 8.1, 42.83], [-4.21, 10.99, 42.83], [-4.73, 10.03, 42.29], [1.83, 4.88, 40.67], [-4.85, 9.71, 40.14], [3.48, 8.26, 40.14], [-2.83, 10.19, 39.6], [-4.97, 9.39, 37.98], [-2.95, 9.88, 37.45], [-5.49, 8.43, 37.45], [-3.84, 11.81, 36.91], [2.61, 6.52, 35.33], [-4.02, 11.33, 34.75], [-3.7, 8.46, 34.8], [-4.22, 7.49, 34.28], [-4.25, 10.89, 32.54], [-4.41, 7.1, 32.21], [-4.76, 9.91, 32.03], [-5.27, 8.92, 31.52]], "largest_force_eV_per_A": 0.068}, "notes_on_the_results": {"warnings": ["Spin–orbit coupling may close or invert PbSe's gap, so its edges may be out by a few tenths of an eV.", "The comparison with measurements had no search of the whole zone, and took every spin–orbit shift from r²SCAN, so it doesn't test how the edges of PbSe are found here."]}, "run_times": ["structure search with the learned potential PET-MAD and D3 (248 atoms): 1,231 s on 16 vCPUs (AMD EPYC).", "r²SCAN+rVV10 potentials and edges of a bulk crystal in our DFT code, 2 runs (2 to 4 atoms): 4 s each on 16 vCPUs (AMD EPYC).", "HSE06 band edges of a bulk crystal in our DFT code, 2 runs (2 to 4 atoms): 6 s each on 16 vCPUs (AMD EPYC).", "r²SCAN+rVV10 relaxation of a slab in our DFT code, 3 runs (80 to 248 atoms): 41 to 2,164 s each on 16 vCPUs (AMD EPYC, Intel Xeon).", "r²SCAN+rVV10 single point of a slab in our DFT code, 3 runs (80 to 248 atoms): 24 to 187 s each on 16 vCPUs (AMD EPYC, Intel Xeon).", "HSE06 band edges of PbSe, at listed points and over the zone, in our DFT code (2 atoms): 9 s on 16 vCPUs (Intel Xeon).", "HSE06 band edges of PbSe over the zone, without and with spin–orbit coupling, each started from r²SCAN, in our DFT code (2 atoms): 41 s on 16 vCPUs (Intel Xeon).", "HSE06 band edges of MgCN₂, at listed points and over the zone, in our DFT code (4 atoms): 9 s on 16 vCPUs (AMD EPYC)."]}